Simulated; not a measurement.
{"formula": "FrNbO3", "space_group": "P-1", "property": "Bader charges", "method": {"name": "r²SCAN, with Bader's analysis of the density", "program": "our DFT code", "known_error": "In our tests on over 100 crystals, our DFT code's and VASP's mean charges of an element differed by 0.01 e in the median, and by about 0.3 e at most, in perchlorates, where our DFT code's match a calculation with all the electrons."}, "notes": ["Sites are numbered by element in the order of the structure's list, and are given only where an element's atoms differ by 0.05 e or more.", "A Bader charge is not an oxidation state: in a salt it's usually smaller, and in an alloy it also counts how the atoms share the space.", "Our own script averages the atoms' charges, and gives any maximum of the density on a bond between two like atoms of a non-metal or metalloid to those atoms.", "The values leave out spin–orbit coupling.", "The remaining notes are on the crystal's structure and ground state.", "Nearly all the compounds of Fr from which the hull is built are copies of like elements' compounds, so a missing competing phase is likelier than usual.", "In a wide-gap oxide of Ti, V, Nb, Ta, Mo or W, the gap in r²SCAN is typically 0 to 15% below the measured edge of absorption, by our tests."], "structure": {"cell": {"a": 5.142, "b": 9.116, "c": 9.396, "alpha": 114.77, "beta": 93.38, "gamma": 93.83}, "sites": [["Fr", "1a", 0, 0, 0], ["Fr", "1b", 0, 0, 0.5], ["Fr", "2i", 0.4184, 0.7125, 0.1066], ["Nb", "2i", 0.0274, 0.5032, 0.3191], ["Nb", "2i", 0.4949, 0.7034, 0.634], ["O", "2i", 0.0937, 0.4173, 0.8135], ["O", "2i", 0.2098, 0.7088, 0.7568], ["O", "2i", 0.2388, 0.4307, 0.5116], ["O", "2i", 0.2769, 0.6948, 0.4514], ["O", "2i", 0.2972, 0.3723, 0.218], ["O", "2i", 0.3749, 0.0881, 0.2883]], "relaxed_in": "r²SCAN", "starting_structure": "a guess, made by putting other elements into another crystal's structure, with its cell estimated from like compounds, by learned potentials and a fit to DFT's volumes"}, "values": {"mean_charges_e": {"Fr": 0.9, "Nb": 2.79, "O": -1.23}, "charges_of_unlike_sites_e": {"O1": -1.15, "O2": -1.23, "O3": -1.34, "O4": -1.25, "O5": -1.23, "O6": -1.17}, "mean_basin_volumes_Å3": {"Fr": 40.5, "Nb": 9.6, "O": 16.4}}, "ground_state": {"method": "r²SCAN", "program": "our DFT code", "energy_above_hull_meV_per_atom": 0, "magnetic_order": "none"}, "run_times": {"this_property": ["Our DFT code, r²SCAN single point with Bader charges (20 atoms, 112 k-points): 52 s on 16 vCPUs (Intel Xeon)."]}}